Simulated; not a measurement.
{"formula": "Li5AlS4", "space_group": "Pmmn", "property": "effective masses", "method": {"name": "r²SCAN without spin–orbit coupling or phonons, as the bare bands' conductivity masses, averaged over each edge's carriers at 300 K", "program": "The DFT code and BoltzTraP2 26.3.1", "known_error": "In our tests against HSE06 with spin–orbit coupling, r²SCAN's mean masses were 8% off for the electrons of 12 semiconductors and 13% off for the holes of nine, which were mostly too light."}, "notes": ["A carrier's mass is the harmonic mean over directions.", "The distance to the next band is the least at one k-point, among the states within 0.1 eV of the edge.", "The remaining notes are on the crystal's structure and ground state.", "The gap in r²SCAN is typically 20 to 30% too narrow, by our tests."], "values": {"electron_mass_mₑ": 0.46, "electron_masses_by_direction_mₑ": {"along b": 0.33, "along a": 0.43, "along c": 0.82}, "electron_density_of_states_mass_mₑ": 0.5, "effective_density_of_conduction_states_at_300_K_per_cm3": 8.9e+18, "conduction_bottom_at": "Γ", "distance_to_the_next_conduction_band_eV": 0.06, "hole_mass_mₑ": 1.5, "hole_masses_by_direction_mₑ": {"along a": 0.65, "along c": 3.0, "along b": 7.7}, "hole_density_of_states_mass_mₑ": 2.5, "effective_density_of_valence_states_at_300_K_per_cm3": 1e+20, "valence_top_at": "Γ", "distance_to_the_next_valence_band_eV": 0.0}, "structure": {"origin_choice": 2, "cell": {"a": 7.789, "b": 7.933, "c": 5.795}, "sites": [["Li", "2a", 0.25, 0.25, 0.201], ["Li", "8g", 0.0093, 0.5402, 0.2531], ["Al", "2b", 0.25, 0.75, 0.7692], ["S", "4e", 0.25, 0.5121, 0.9817], ["S", "4f", 0.5064, 0.25, 0.4404]], "relaxed_in": "r²SCAN", "starting_structure": "a guess, made by putting other elements into another crystal's structure, and relaxing or resizing it with learned potentials"}, "ground_state": {"method": "r²SCAN", "program": "dft", "energy_above_hull_meV_per_atom": 0, "magnetic_order": "none"}, "run_times": {"this_property": ["r²SCAN single point with band energies, 6 runs (20 atoms, 24 k-points): from 8 s (bands at 39 k-points) to 19 s (bands at 320 k-points) on 16 vCPUs, summing to 77 s.", "BoltzTraP2, band interpolation and Boltzmann transport (20 atoms, 10 bands, 565 irreducible k-points): 14 s on 4 vCPUs (AMD EPYC).", "Together these used 21 vCPU-minutes."]}}